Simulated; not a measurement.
{"material": "P2₁/c Ca₃WO₆(10-1) on Pm-3m Ca₃PN(110)", "family": "junctions of semiconductors and insulators", "design": {"substrate": "Ca3PN", "film": "Ca3WO6", "fit": 1}, "method": "One abrupt interface between two stoichiometric slabs in vacuum, at 0 K, with the film strained to the substrate. Indices are on the axes of each space group's standard setting. Each crystal was relaxed beforehand in r²SCAN+rVV10 in VASP. The learned potential PET-MAD ranked its faces and endings, and with D3 chose the arrangement, and but for magnetic metals and some other magnets set the film's thinning and inner displacements and each slab's far face, which DFT holds as they are. r²SCAN+rVV10 in our DFT code (PAW, 480 eV, dipole correction) relaxed up to 6 Å on each side of the interface, and the same atoms of each slab alone, for up to three pairs of endings. The values are those of the pair with the highest work of separation less the cost of its two cuts, which is the potential's less what the bare slabs gain in DFT. Band edges are those of the unstrained bulk crystals in HSE06, plus any spin–orbit shift from r²SCAN in VASP, lined up by the atoms' potentials in each slab's middle, and followed to the interface along any field there.", "check_against_measurements": {"summary": "The valence offsets were compared with published measurements on 103 pairs, whatever face was measured, and the conduction offsets on 40, many of them derived from measured gaps. They were 0.91 and 0.93 eV off (root mean square). Half of the valence offsets were within 0.38 eV, but 19 missed by over 1 eV, and the worst by 3.9 eV. Sorted afterwards, those with a face that is said to be made neutral by a partly filled plane, or with a warning of a field, did no better than predicting no change, and those with a gap of over 6 eV were about 1.2 eV off. The work and the dipole are unchecked. About a fifth of the library was added after this comparison: most of its magnets, ordered alloys and semimetals, every crystal of over 24 atoms, and those with Pr, Nd or a noble gas.", "properties": {"valence offset": {"bar": "missed, with a mean error in a change of 0.92 eV, against a bar of 0.35 and 1.76 for predicting no change", "least_change_taken_as_resolved": "0.95 eV"}, "conduction offset": {"bar": "missed, with a mean error in a change of 0.70 eV, against a bar of 0.35 and 1.42 for predicting no change", "least_change_taken_as_resolved": "0.95 eV"}}}, "warnings": ["Nothing tests how far the two crystals would react in time, or whether this interface could be grown. Other faces, endings or oxygen contents can give very different values."], "caution": "Some of these results are doubtful; see the notes after them.", "substrate": {"formula": "Ca3PN", "space_group": "Pm-3m", "lattice_lengths_A": [4.697, 4.697, 4.697], "face": "(110)", "cells_in_the_ending": 1, "outer_planes_before_relaxing": "Ca, CaPN at 1.7 Å (the cut goes through a plane of Ca₂, and leaves it partly filled, with Ca)", "on_the_relaxed_bare_face": "each element's outermost atom lies at a depth of 0.0 Å for Ca, 1.0 Å for N and 1.3 Å for P", "hse06_gap_eV": 1.62, "r2scan_rvv10_gap_without_spin_orbit_coupling_eV": 1.11, "spin_orbit_coupling_included": false, "bare_ionisation_energy_eV": 2.2, "bare_electron_affinity_eV": 0.58}, "film": {"formula": "Ca3WO6", "space_group": "P2_1/c", "lattice_lengths_A": [5.518, 5.811, 9.664], "face": "(10-1)", "cells_in_the_ending": 1, "outer_planes_before_relaxing": "O, O₂ at 0.8 Å, Ca₃W at 1.6 Å, O₂ at 2.3 Å (the cut goes through a plane of O₂, and leaves it partly filled, with O)", "on_the_relaxed_bare_face": "each element's outermost atom lies at a depth of 0.0 Å for O, 1.3 Å for W and 1.5 Å for Ca", "note": "The lattice lengths are the unstrained crystal's, and the bare levels the strained film's.", "hse06_gap_eV": 4.62, "r2scan_rvv10_gap_without_spin_orbit_coupling_eV": 3.63, "spin_orbit_coupling_included": true, "bare_ionisation_energy_eV": 7.45, "bare_electron_affinity_eV": 2.83}, "fit": "2 cells of Ca₃WO₆(10-1) on 3 of Ca₃PN(110), with [101] along [1-11], in 93.6 Å² and 245 atoms; the film is strained by +2.1% and −1.0% in the plane and −0.2% along its normal", "values": {"valence_offset_eV": -3.97, "conduction_offset_eV": -0.97, "work_of_separation_J_per_m2": 1.08, "shortest_distance_across_A": 2.33, "interface_dipole_eV": 1.28, "alignment": "staggered (type II), with the lower conduction edge in Ca₃WO₆ and the higher valence edge in Ca₃PN"}, "standard_errors": {"valence_offset_eV": 0.2, "conduction_offset_eV": 0.2, "interface_dipole_eV": 0.2}, "definitions": {"valence_offset_eV": "The film's valence edge less the substrate's.", "conduction_offset_eV": "The film's conduction edge less the substrate's.", "work_of_separation_J_per_m2": "The energy to part the interface into two relaxed slabs, with the film still strained.", "shortest_distance_across_A": "The shortest distance between an atom of the substrate and one of the film.", "interface_dipole_eV": "How far joining raises the film's levels against the substrate's, from where a common vacuum level puts them.", "standard_errors": "Rough allowances for tied endings, a field in a slab, charge in r²SCAN's bands or a semimetal's gap on the k-mesh. They aren't statistical, and leave out the method's own error."}, "search": ["the learned potential PET-MAD, with D3's dispersion, relaxed 64 placings of 2 pairs of endings, and has a work of separation of 1.22 J/m² for this one", "Ca₃PN ends, before relaxing and in one cell of its face, in Ca, CaPN at 1.7 Å (the cut goes through a plane of Ca₂, and leaves it partly filled, with Ca)", "Ca₃WO₆ ends, before relaxing and in one cell of its face, in O, O₂ at 0.8 Å, Ca₃W at 1.6 Å, O₂ at 2.3 Å (the cut goes through a plane of O₂, and leaves it partly filled, with O)"], "other_endings": ["in the same DFT with Ca₃WO₆ ending in O₂, O at 0.5 Å, Ca₃W at 1.2 Å, O₂ at 2.0 Å, which ranks 0.24 J/m² behind: valence offset −4.34 eV, conduction offset −1.34 eV, dipole +0.65 eV and work of separation 0.79 J/m², with a bare ionisation energy of 7.19 eV for Ca₃WO₆ and O–Ca nearest across (its joined cell's furthest atom, of O, moved 1.47 Å; less sure, for charge in r²SCAN's own bands and a rearranged joined cell)"], "bonding": "shortest distance across 2.33 Å (O–Ca, the film's atom first); contacts within 1.17 times their covalent radii and 0.7 Å of both atoms' shortest: O–Ca 8.5 per nm² at 2.33–2.64 Å, Ca–P 3.2 per nm² at 2.92–3.04 Å", "structure": {"cell_A": [[4.697, 6.643, 0.0], [-9.395, 6.643, 0.0], [0.0, 0.0, 56.0]], "symbols": "Ca Ca P N Ca Ca Ca P N Ca Ca Ca P N Ca Ca Ca P N Ca Ca Ca P N Ca Ca Ca P N Ca Ca Ca P N Ca Ca Ca P N Ca Ca Ca P N Ca Ca Ca P N Ca Ca Ca P N Ca Ca Ca P N Ca Ca Ca P N Ca Ca Ca P N Ca Ca Ca P N Ca Ca Ca P N Ca Ca Ca P N Ca Ca Ca P N Ca Ca Ca P N Ca Ca Ca P N Ca Ca Ca P N Ca O O O Ca Ca W Ca O O O O O O Ca Ca W Ca O O O O O O Ca Ca W Ca O O O O O O Ca Ca W Ca O O O O O O Ca Ca W Ca O O O O O O Ca Ca W Ca O O O O O O Ca Ca W Ca O O O O O O Ca Ca W Ca O O O O O O Ca Ca W Ca O O O O O O Ca Ca W Ca O O O O O O Ca Ca W Ca O O O O O O Ca Ca W Ca O O O O O O Ca Ca W Ca O O O O O O Ca Ca W Ca O O O", "substrate_atoms": 105, "positions_from_the_learned_potential_A": [[-7.05, 5.43, 6.51], [-4.7, 9.73, 7.55], [-4.7, 6.52, 7.86], [-2.35, 10.11, 7.57], [-2.35, 8.06, 9.04], [-2.35, 11.34, 9.54], [-4.7, 6.69, 10.94], [-4.7, 9.92, 11.0], [-2.35, 6.62, 10.93], [-7.05, 4.98, 12.58], [-2.35, 8.3, 12.58], [-4.7, 9.96, 14.24], [-4.7, 6.64, 14.24], [-2.35, 9.96, 14.24], [-2.35, 8.3, 15.9], [-7.05, 4.98, 15.9], [-4.7, 6.64, 17.57], [-4.7, 9.96, 17.57], [-2.35, 6.64, 17.57], [-7.05, 4.98, 19.23], [-2.35, 8.3, 19.23], [-4.7, 9.96, 20.89], [-4.7, 6.64, 20.89], [-2.35, 9.96, 20.89], [-2.35, 8.3, 22.55], [-7.05, 4.98, 22.55], [-4.65, 6.62, 24.13], [-4.68, 9.95, 24.05], [-2.32, 6.65, 24.17], [-2.11, 11.38, 25.7], [-2.44, 8.16, 26.09], [-4.63, 9.79, 28.16], [-4.57, 6.49, 27.01], [-2.28, 10.27, 27.73], [-6.64, 5.77, 28.78], [2.34, 5.43, 6.51], [-0.0, 3.08, 7.55], [-4.7, 13.17, 7.86], [2.34, 3.47, 7.57], [-7.05, 8.06, 9.04], [2.35, 4.7, 9.54], [-0.0, 0.04, 10.94], [-0.01, 3.27, 11.0], [-7.05, 6.62, 10.93], [2.35, 4.98, 12.58], [-7.05, 8.3, 12.58], [0.0, 3.32, 14.24], [0.0, 0.0, 14.24], [2.35, 3.32, 14.24], [-7.05, 8.3, 15.9], [2.35, 4.98, 15.9], [0.0, 0.0, 17.57], [0.0, 3.32, 17.57], [-7.05, 6.64, 17.57], [2.35, 4.98, 19.23], [-7.05, 8.3, 19.23], [0.0, 3.32, 20.89], [0.0, 0.0, 20.89], [2.35, 3.32, 20.89], [-7.05, 8.3, 22.55], [2.35, 4.98, 22.55], [-4.71, 13.21, 24.11], [-0.08, 3.22, 23.93], [-7.09, 6.62, 24.25], [1.69, 4.71, 25.74], [-6.72, 8.33, 25.93], [-0.2, 2.68, 28.59], [-4.83, 12.49, 29.62], [2.06, 3.29, 27.5], [1.83, 5.03, 28.93], [-2.35, 5.43, 6.51], [-0.0, 9.73, 7.55], [-0.01, 6.52, 7.86], [-2.35, 3.47, 7.57], [2.35, 8.06, 9.04], [-2.35, 4.7, 9.54], [-0.0, 6.69, 10.94], [-0.01, 9.92, 11.0], [2.35, 6.62, 10.93], [-2.35, 4.98, 12.58], [-2.35, 1.66, 12.58], [0.0, 9.96, 14.24], [0.0, 6.64, 14.24], [-2.35, 3.32, 14.24], [-2.35, 1.66, 15.9], [-2.35, 4.98, 15.9], [0.0, 6.64, 17.57], [-4.7, 3.32, 17.57], [2.35, 6.64, 17.57], [-2.35, 4.98, 19.23], [-2.35, 1.66, 19.23], [-4.7, 3.32, 20.89], [0.0, 6.64, 20.89], [-2.35, 3.32, 20.89], [-2.35, 1.66, 22.55], [-2.35, 4.98, 22.55], [-0.02, 6.9, 24.15], [-4.67, 3.33, 24.02], [2.35, 6.6, 24.27], [-2.2, 4.77, 25.71], [2.31, 8.19, 26.06], [0.06, 9.72, 27.74], [-0.0, 6.8, 27.16], [-2.28, 3.35, 27.64], [-2.16, 5.54, 28.68], [-3.78, 6.38, 49.49], [-1.32, 4.75, 48.91], [1.11, 5.73, 48.46], [-3.33, 4.62, 47.95], [2.62, 7.29, 47.89], [0.22, 4.08, 48.22], [-0.78, 6.92, 47.67], [-5.4, 5.69, 47.54], [-2.93, 6.77, 46.99], [-0.66, 9.18, 47.03], [-0.44, 4.88, 46.4], [1.26, 7.59, 46.17], [-3.18, 3.69, 45.86], [-3.17, 8.68, 45.4], [-2.11, 5.68, 45.17], [0.24, 9.02, 45.29], [-1.11, 2.68, 45.31], [-1.08, 7.71, 44.73], [-0.78, 10.38, 44.45], [-3.91, 6.39, 44.05], [1.25, 8.74, 43.71], [-1.45, 4.45, 43.44], [0.98, 5.66, 43.15], [-3.63, 4.16, 42.62], [2.54, 7.33, 42.52], [0.19, 4.01, 42.52], [-0.69, 7.18, 42.42], [-5.3, 5.68, 41.89], [-2.87, 6.89, 41.6], [-0.87, 9.24, 41.34], [-0.39, 4.94, 40.95], [1.16, 7.61, 40.69], [-3.2, 3.66, 40.4], [-3.09, 8.77, 39.86], [-2.15, 5.68, 39.77], [0.2, 9.01, 39.77], [-1.21, 2.6, 39.67], [-1.1, 7.71, 39.14], [-0.76, 10.41, 38.85], [-3.91, 6.43, 38.58], [1.27, 8.77, 38.2], [-1.43, 4.48, 37.93], [1.0, 5.69, 37.64], [-3.61, 4.18, 37.11], [2.56, 7.36, 37.01], [0.21, 4.04, 37.01], [-0.67, 7.21, 36.92], [-5.28, 5.71, 36.38], [-2.85, 6.92, 36.09], [-0.85, 9.27, 35.83], [-0.38, 4.99, 35.45], [1.24, 7.65, 35.08], [-3.24, 3.68, 34.75], [-3.12, 8.75, 34.34], [-2.19, 5.69, 34.37], [0.16, 8.98, 34.23], [-1.22, 2.56, 34.21], [-1.12, 7.65, 33.69], [-0.84, 10.35, 33.25], [-3.95, 6.38, 33.07], [1.13, 8.74, 32.53], [-1.39, 4.65, 32.49], [1.08, 5.69, 32.05], [-3.6, 4.38, 31.91], [2.63, 7.31, 31.51], [0.2, 3.98, 31.55], [-0.87, 6.86, 31.6], [-5.45, 5.65, 30.83], [-2.93, 6.52, 30.64], [-0.36, 4.88, 29.97], [0.92, 3.06, 49.49], [-6.02, 8.07, 48.91], [-3.59, 9.05, 48.46], [-8.03, 7.94, 47.95], [-2.07, 10.61, 47.89], [-4.48, 7.4, 48.22], [-5.48, 10.24, 47.67], [-0.7, 2.37, 47.54], [1.76, 3.44, 46.99], [4.03, 5.86, 47.03], [-5.14, 8.2, 46.4], [-3.44, 10.91, 46.17], [-7.88, 7.01, 45.86], [1.53, 5.36, 45.4], [-6.81, 9.0, 45.17], [-4.46, 12.34, 45.29], [-5.81, 6.0, 45.31], [-5.78, 11.04, 44.73], [3.92, 7.06, 44.45], [0.79, 3.07, 44.05], [-3.45, 12.06, 43.71], [-6.14, 7.77, 43.44], [-3.72, 8.98, 43.15], [-8.33, 7.48, 42.62], [-2.16, 10.65, 42.52], [-4.51, 7.33, 42.52], [-5.38, 10.51, 42.42], [-0.6, 2.36, 41.89], [1.83, 3.57, 41.6], [3.83, 5.92, 41.34], [-5.09, 8.26, 40.95], [-3.54, 10.93, 40.69], [-7.9, 6.98, 40.4], [1.61, 5.45, 39.86], [-6.85, 9.01, 39.77], [-4.5, 12.33, 39.77], [-5.91, 5.92, 39.67], [-5.79, 11.03, 39.14], [3.94, 7.08, 38.85], [0.79, 3.11, 38.58], [-3.43, 12.09, 38.2], [-6.12, 7.8, 37.93], [-3.7, 9.01, 37.64], [-8.31, 7.51, 37.11], [-2.14, 10.68, 37.01], [-4.49, 7.36, 37.01], [-5.36, 10.53, 36.92], [-0.58, 2.38, 36.38], [1.85, 3.6, 36.09], [3.85, 5.95, 35.83], [-5.07, 8.29, 35.44], [-3.54, 10.92, 35.19], [-7.91, 7.01, 34.9], [1.62, 5.43, 34.35], [-6.85, 8.99, 34.35], [-4.47, 12.31, 34.29], [-5.91, 5.92, 34.16], [-5.76, 11.02, 33.65], [3.96, 7.07, 33.3], [0.77, 3.15, 33.18], [-3.29, 12.11, 32.79], [-6.08, 7.87, 32.43], [-3.57, 8.9, 32.05], [-8.27, 7.55, 31.75], [-2.29, 10.67, 31.5], [-4.51, 7.31, 31.37], [-5.59, 10.21, 31.52], [-0.7, 2.41, 31.02], [1.74, 3.37, 30.67], [-5.06, 8.37, 30.0]], "relaxed_positions_A": [[-7.05, 5.43, 6.51], [-4.7, 9.73, 7.55], [-4.7, 6.52, 7.86], [-2.35, 10.11, 7.57], [-2.35, 8.06, 9.04], [-2.35, 11.34, 9.54], [-4.7, 6.69, 10.94], [-4.7, 9.92, 11.0], [-2.35, 6.62, 10.93], [-7.05, 4.98, 12.58], [-2.35, 8.3, 12.58], [-4.7, 9.96, 14.24], [-4.7, 6.64, 14.24], [-2.35, 9.96, 14.24], [-2.35, 8.3, 15.9], [-7.05, 4.98, 15.9], [-4.7, 6.64, 17.57], [-4.7, 9.96, 17.57], [-2.35, 6.64, 17.57], [-7.05, 4.98, 19.23], [-2.35, 8.3, 19.23], [-4.7, 9.96, 20.89], [-4.7, 6.64, 20.89], [-2.35, 9.96, 20.89], [-2.35, 8.3, 22.55], [-7.05, 4.98, 22.55], [-4.65, 6.6, 24.16], [-4.66, 9.94, 24.12], [-2.31, 6.64, 24.2], [-2.17, 11.38, 25.69], [-2.42, 8.16, 26.06], [-4.63, 9.75, 28.15], [-4.56, 6.52, 27.07], [-2.28, 10.31, 27.76], [-6.65, 5.77, 28.78], [2.34, 5.43, 6.51], [-0.0, 3.08, 7.55], [-4.7, 13.17, 7.86], [2.34, 3.47, 7.57], [-7.05, 8.06, 9.04], [2.35, 4.7, 9.54], [-0.0, 0.04, 10.94], [-0.01, 3.27, 11.0], [-7.05, 6.62, 10.93], [2.35, 4.98, 12.58], [-7.05, 8.3, 12.58], [0.0, 3.32, 14.24], [0.0, 0.0, 14.24], [2.35, 3.32, 14.24], [-7.05, 8.3, 15.9], [2.35, 4.98, 15.9], [0.0, 0.0, 17.57], [0.0, 3.32, 17.57], [-7.05, 6.64, 17.57], [2.35, 4.98, 19.23], [-7.05, 8.3, 19.23], [0.0, 3.32, 20.89], [0.0, 0.0, 20.89], [2.35, 3.32, 20.89], [-7.05, 8.3, 22.55], [2.35, 4.98, 22.55], [-4.71, 13.23, 24.08], [-0.08, 3.23, 23.97], [-7.08, 6.62, 24.29], [1.73, 4.71, 25.74], [-6.7, 8.34, 25.93], [-0.19, 2.69, 28.53], [-4.8, 12.44, 29.74], [2.04, 3.29, 27.55], [1.84, 5.05, 28.93], [-2.35, 5.43, 6.51], [-0.0, 9.73, 7.55], [-0.01, 6.52, 7.86], [-2.35, 3.47, 7.57], [2.35, 8.06, 9.04], [-2.35, 4.7, 9.54], [-0.0, 6.69, 10.94], [-0.01, 9.92, 11.0], [2.35, 6.62, 10.93], [-2.35, 4.98, 12.58], [-2.35, 1.66, 12.58], [0.0, 9.96, 14.24], [0.0, 6.64, 14.24], [-2.35, 3.32, 14.24], [-2.35, 1.66, 15.9], [-2.35, 4.98, 15.9], [0.0, 6.64, 17.57], [-4.7, 3.32, 17.57], [2.35, 6.64, 17.57], [-2.35, 4.98, 19.23], [-2.35, 1.66, 19.23], [-4.7, 3.32, 20.89], [0.0, 6.64, 20.89], [-2.35, 3.32, 20.89], [-2.35, 1.66, 22.55], [-2.35, 4.98, 22.55], [-0.02, 6.87, 24.12], [-4.65, 3.3, 24.13], [2.35, 6.6, 24.3], [-2.16, 4.79, 25.7], [2.28, 8.24, 25.98], [0.06, 9.8, 27.63], [0.02, 6.8, 27.19], [-2.26, 3.4, 27.64], [-2.17, 5.56, 28.67], [-3.79, 6.4, 49.52], [-1.33, 4.77, 48.93], [1.1, 5.75, 48.49], [-3.34, 4.64, 47.98], [2.61, 7.3, 47.92], [0.21, 4.09, 48.25], [-0.79, 6.93, 47.7], [-5.41, 5.71, 47.57], [-2.94, 6.78, 47.01], [-0.67, 9.19, 47.06], [-0.45, 4.9, 46.43], [1.25, 7.61, 46.19], [-3.19, 3.7, 45.89], [-3.18, 8.7, 45.42], [-2.12, 5.7, 45.19], [0.23, 9.03, 45.32], [-1.12, 2.7, 45.34], [-1.09, 7.73, 44.75], [-0.79, 10.4, 44.47], [-3.92, 6.4, 44.08], [1.24, 8.75, 43.73], [-1.46, 4.47, 43.47], [0.97, 5.68, 43.18], [-3.64, 4.17, 42.65], [2.53, 7.35, 42.55], [0.18, 4.03, 42.55], [-0.7, 7.2, 42.45], [-5.31, 5.69, 41.92], [-2.88, 6.91, 41.63], [-0.88, 9.26, 41.36], [-0.4, 4.96, 40.98], [1.15, 7.62, 40.71], [-3.21, 3.68, 40.42], [-3.1, 8.79, 39.89], [-2.16, 5.7, 39.8], [0.19, 9.02, 39.8], [-1.22, 2.61, 39.7], [-1.11, 7.72, 39.17], [-0.77, 10.42, 38.88], [-3.92, 6.45, 38.61], [1.26, 8.78, 38.23], [-1.44, 4.5, 37.96], [0.99, 5.71, 37.67], [-3.62, 4.2, 37.14], [2.55, 7.37, 37.04], [0.2, 4.05, 37.04], [-0.68, 7.23, 36.94], [-5.29, 5.72, 36.41], [-2.86, 6.93, 36.12], [-0.86, 9.29, 35.86], [-0.39, 5.01, 35.51], [1.21, 7.64, 35.15], [-3.25, 3.68, 34.86], [-3.12, 8.76, 34.35], [-2.21, 5.69, 34.39], [0.18, 8.99, 34.26], [-1.24, 2.57, 34.18], [-1.1, 7.66, 33.71], [-0.82, 10.33, 33.25], [-3.95, 6.38, 33.11], [1.25, 8.77, 32.65], [-1.41, 4.64, 32.53], [1.06, 5.72, 32.07], [-3.6, 4.38, 31.88], [2.63, 7.3, 31.49], [0.2, 3.97, 31.56], [-0.92, 6.83, 31.61], [-5.5, 5.7, 30.91], [-2.97, 6.49, 30.67], [-0.39, 4.87, 30.01], [0.91, 3.07, 49.52], [-6.03, 8.09, 48.93], [-3.59, 9.07, 48.49], [-8.04, 7.96, 47.98], [-2.08, 10.62, 47.92], [-4.49, 7.42, 48.25], [-5.49, 10.25, 47.7], [-0.71, 2.39, 47.57], [1.75, 3.46, 47.01], [4.03, 5.87, 47.06], [-5.15, 8.22, 46.43], [-3.45, 10.93, 46.19], [-7.89, 7.03, 45.89], [1.52, 5.38, 45.42], [-6.82, 9.02, 45.19], [-4.47, 12.35, 45.32], [-5.82, 6.02, 45.34], [-5.79, 11.05, 44.75], [3.91, 7.08, 44.47], [0.78, 3.08, 44.08], [-3.46, 12.08, 43.73], [-6.15, 7.79, 43.47], [-3.73, 9.0, 43.18], [-8.34, 7.49, 42.65], [-2.17, 10.67, 42.55], [-4.52, 7.35, 42.55], [-5.39, 10.52, 42.45], [-0.61, 2.37, 41.92], [1.82, 3.58, 41.63], [3.82, 5.94, 41.36], [-5.1, 8.28, 40.98], [-3.55, 10.94, 40.71], [-7.91, 7.0, 40.42], [1.6, 5.47, 39.89], [-6.86, 9.02, 39.8], [-4.51, 12.34, 39.8], [-5.92, 5.93, 39.7], [-5.8, 11.05, 39.17], [3.93, 7.1, 38.88], [0.78, 3.13, 38.61], [-3.44, 12.1, 38.23], [-6.13, 7.82, 37.96], [-3.71, 9.03, 37.67], [-8.32, 7.52, 37.14], [-2.15, 10.7, 37.04], [-4.5, 7.38, 37.04], [-5.37, 10.55, 36.94], [-0.59, 2.4, 36.41], [1.84, 3.61, 36.12], [3.84, 5.97, 35.86], [-5.08, 8.32, 35.49], [-3.56, 10.92, 35.25], [-7.91, 7.0, 34.95], [1.58, 5.43, 34.33], [-6.87, 9.0, 34.36], [-4.48, 12.32, 34.31], [-5.92, 5.91, 34.15], [-5.77, 11.02, 33.68], [3.97, 7.06, 33.31], [0.76, 3.21, 33.24], [-3.28, 12.09, 32.85], [-6.08, 7.88, 32.49], [-3.57, 8.9, 32.1], [-8.26, 7.53, 31.73], [-2.31, 10.67, 31.47], [-4.52, 7.31, 31.4], [-5.57, 10.22, 31.55], [-0.67, 2.39, 31.07], [1.75, 3.4, 30.73], [-5.06, 8.37, 30.04]], "largest_force_eV_per_A": 0.071}, "notes_on_the_results": {"warnings": ["Ca₃PN's bare levels, and so the dipole, are those of its partly filled plane, and may be far from a real surface's. So may the line-up, where the crystals hardly bond.", "Ca₃WO₆'s bare levels, and so the dipole, are those of its partly filled plane, and may be far from a real surface's. So may the line-up, where the crystals hardly bond.", "In r²SCAN's narrower gaps the two crystals' bands overlap, so charge that passes between them may make the offsets too small.", "The joined cell has rearranged, moving an atom of P in Ca₃PN by 2.4 Å, and another search could end elsewhere.", "The crystals have begun to react or mix, and the values include that. These atoms have lost at least half of their shortest bonds to their own crystal, and are bonded to the other: 1 P of Ca₃PN (from Ca to Ca)."]}, "run_times": ["structure search with the learned potential PET-MAD and D3 (245 atoms): 1,034 s on 16 vCPUs (AMD EPYC).", "r²SCAN+rVV10 potentials and edges of a bulk crystal in our DFT code, 2 runs (5 to 20 atoms): 4 to 10 s each on 16 vCPUs (AMD EPYC, Intel Xeon).", "HSE06 band edges of a bulk crystal in our DFT code (5 atoms): 7 s on 16 vCPUs (AMD EPYC).", "HSE06 band edges of a bulk crystal in our DFT code (20 atoms): 14 s on 60 vCPUs (Intel Xeon).", "r²SCAN+rVV10 relaxation of a slab in our DFT code, 5 runs (105 to 245 atoms): 198 to 1,575 s each on 16 vCPUs (Intel Xeon).", "r²SCAN+rVV10 single point of a slab in our DFT code, 5 runs (105 to 245 atoms): 177 to 1,051 s each on 16 vCPUs (Intel Xeon)."]}